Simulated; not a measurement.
{"formula": "Ba2RhTaO6", "space_group": "P6_3/mmc", "property": "phonon spectrum", "method": {"name": "harmonic phonons by finite displacements in r²SCAN", "program": "The DFT code for the forces and phonopy 4.13 for the interpolation, with our own scripts for the force constants and sums", "known_error": "In our tests of r²SCAN on insulators without moments, the highest optical frequency at Γ, without any longitudinal shift, was typically 1.3% from the measured one (91 crystals) and the entropy at 298 K 1.2% (62), with nine in ten within about 6 and 4%, but one soft polar mode was 30% too low."}, "notes": ["The force constants are from frozen waves at 4 distinct wavevectors, on a superlattice that is at least 11 Å across.", "The LO–TO splitting is from Born charges and ε∞ found by perturbation theory with r²SCAN.", "The sums over the modes are given whether or not the crystal survives to each temperature, and leave out anharmonicity and thermal expansion.", "An instability between the calculated wavevectors could be missed, as could a weak one to a uniform strain.", "The Debye temperature is that of a Debye spectrum with the same mean frequency, and can lie far from the usual one, which rests on the sound waves.", "The dispersion's lines are in the reciprocal axes of the conventional cell, and run from Γ up to the wave that doubles the primitive cell. A point with * is interpolated, which is least sure for the lowest branches, and can make a real mode imaginary. At ζ = 0 the longitudinal modes have their shift for that direction. Only the lowest and the highest modes are listed, and … stands for the rest.", "The values leave out spin–orbit coupling.", "The remaining notes are on the crystal's structure and ground state.", "In our tests on compounds of Rh, Ir, Pd, Pt or Au with oxygen or a halogen, the gap in r²SCAN was typically 30 to 50% narrower than HSE06's, which may itself be too wide."], "values": {"has_imaginary_modes": false, "highest_frequency_cm-1": 847, "optical_frequencies_at_gamma_cm-1": [41, 41, 61, 61, 82, 84, 86, 86, 87, 90, 90, 95, 98, 98, 101, 102, 107, 107, 107, 107, 108, 118, 118, 118, 119, 127, 127, 128, 132, 132, 136, 136, 137, 137, 140, 140, 150, 164, 172, 184, 184, 187, 197, 197, 198, 215, 215, 227, 228, 242, 242, 246, 246, 247, 276, 276, 280, 280, 286, 287, 287, 292, 292, 294, 298, 298, 309, 333, 333, 338, 350, 350, 362, 362, 371, 371, 381, 381, 401, 405, 409, 410, 410, 411, 411, 422, 429, 454, 454, 455, 455, 498, 502, 502, 508, 508, 545, 545, 546, 550, 550, 589, 590, 617, 671, 671, 675, 675, 681, 681, 684, 684, 730, 798, 800, 846, 847], "frequencies_at_zone_boundary_cm-1": {"A": [26, 26, 26, 26, 49, 49, 74, 74, 74, 74, 90, 90, 95, 95, 95, 95, 102, 102, 106, 106, 107, 107, 107, 107, 122, 122, 122, 122, 128, 128, 132, 132, 132, 132, 140, 140, 142, 142, 142, 142, 166, 166, 189, 189, 189, 189, 202, 202, 219, 219, 226, 226, 226, 226, 262, 262, 262, 262, 268, 268, 286, 286, 286, 286, 294, 294, 294, 294, 304, 304, 333, 333, 354, 354, 354, 354, 378, 378, 378, 378, 400, 400, 406, 406, 410, 410, 410, 410, 426, 426, 455, 455, 455, 455, 505, 505, 505, 505, 546, 546, 548, 548, 548, 548, 590, 590, 673, 673, 673, 673, 683, 683, 683, 683, 729, 729, 799, 799, 846, 846], "M": [70, 71, 74, 74, 77, 79, 84, 84, 88, 90, 90, 92, 94, 95, 95, 98, 98, 100, 101, 102, 111, 111, 114, 118, 119, 122, 128, 134, 139, 140, 142, 145, 149, 150, 152, 155, 167, 178, 178, 179, 190, 191, 191, 194, 198, 204, 211, 217, 224, 234, 235, 238, 238, 238, 242, 254, 259, 263, 267, 280, 282, 285, 294, 303, 307, 310, 316, 331, 334, 339, 340, 348, 358, 358, 359, 366, 367, 372, 373, 374, 376, 378, 400, 401, 405, 408, 409, 415, 443, 450, 455, 456, 462, 467, 493, 495, 503, 508, 534, 539, 540, 546, 553, 556, 558, 578, 579, 600, 671, 677, 681, 686, 692, 693, 740, 742, 809, 813, 828, 830], "L": [71, 71, 74, 74, 78, 78, 84, 84, 89, 89, 92, 92, 94, 94, 96, 96, 99, 99, 101, 101, 112, 112, 115, 115, 120, 120, 135, 135, 136, 136, 145, 145, 150, 150, 150, 150, 173, 173, 181, 181, 185, 185, 194, 194, 206, 206, 210, 210, 230, 230, 238, 238, 242, 242, 244, 244, 255, 255, 276, 276, 284, 284, 301, 301, 308, 308, 321, 321, 337, 337, 345, 345, 362, 362, 362, 362, 366, 366, 375, 375, 377, 377, 400, 400, 407, 407, 412, 412, 446, 446, 455, 455, 464, 464, 494, 494, 505, 505, 537, 537, 543, 543, 553, 553, 566, 566, 593, 593, 673, 673, 684, 684, 693, 693, 741, 741, 810, 810, 829, 829]}, "dispersion_cm-1": {"(ζ, 0, 0)": {"ζ = 0": [0, 0, 0, 41, 41, 61, 61, 82, 84, 86, 87, 87, 90, 90, 95, 98, 98, 101, 102, 107, 107, 107, "…", 747, 798, 800, 846, 847], "ζ = 1/4*": [50, 50, 62, 64, 65, 71, 78, 79, 87, 88, 89, 89, 91, 91, 101, "…", 748, 803, 806, 838, 840], "ζ = 1/2": [70, 71, 74, 74, 77, 79, 84, 84, 88, 89, 90, 92, 94, 95, 95, "…", 742, 809, 813, 828, 830]}, "(ζ, ζ, 0)": {"ζ = 0": [0, 0, 0, 41, 41, 61, 61, 82, 84, 86, 87, 87, 90, 90, 95, 98, 98, 101, 102, 107, 107, 107, "…", 747, 798, 800, 846, 847], "ζ = 1/3*": [71, 72, 72, 73, 73, 75, 84, 84, 86, 91, 94, 94, 95, 95, 96, 96, 105, 105, 105, 105, 110, 110, 116, "…", 696, 740, 746, 818, 818, 821, 821], "ζ = 1/2": [70, 71, 74, 74, 77, 79, 84, 84, 88, 89, 90, 92, 94, 95, 95, "…", 742, 809, 813, 828, 830]}, "(0, 0, ζ)": {"ζ = 0": [0, 0, 0, 41, 41, 61, 61, 84, 86, 86, 87, 90, 90, 91, 98, 98, 101, 102, 105, 107, 107, 107, 107, 108, "…", 730, 798, 800, 846, 847], "ζ = 1/4*": [13, 13, 25, 36, 36, 66, 66, 71, 82, 82, 89, 91, 92, 92, 97, 97, 102, 102, 105, 107, 107, 107, 107, 107, "…", 730, 798, 800, 846, 847], "ζ = 1/2": [26, 26, 26, 26, 49, 49, 74, 74, 74, 74, 90, 90, 95, 95, 95, 95, 102, 102, 106, 106, 107, 107, 107, 107, 122, 122, 122, 122, 128, 128, 132, 132, 132, 132, 140, 140, 142, 142, 142, 142, 166, 166, 189, 189, 189, 189, "…", 673, 673, 673, 673, 683, 683, 683, 683, 729, 729, 799, 799, 846, 846]}}, "density_of_states": {"bin_width_cm-1": 50, "percent_of_modes": [1, 12, 15, 10, 7, 8, 7, 8, 6, 5, 5, 4, 0, 5, 2, 0, 3]}, "mean_frequency_cm-1": 317, "mean_frequency_by_element_cm-1": {"Ba": 103, "Rh": 257, "Ta": 186, "O": 421}, "debye_temperature_of_the_mean_frequency_K": 609, "widest_gap_cm-1": 50, "branch_groups": [{"branches": 94, "range_cm-1": [0, 469], "kinetic_energy_percent": {"O": 50, "Ba": 26, "Ta": 13, "Rh": 12}}, {"branches": 20, "range_cm-1": [488, 696], "kinetic_energy_percent": {"O": 94}}, {"branches": 2, "range_cm-1": [728, 748], "kinetic_energy_percent": {"O": 96}}, {"branches": 4, "range_cm-1": [798, 847], "kinetic_energy_percent": {"O": 99}}], "zero_point_energy_meV_per_atom": 59.0, "vibrational_free_energy_meV_per_atom": {"50 K": 59, "100 K": 57, "200 K": 45, "298 K": 25, "600 K": -73, "1000 K": -260}, "vibrational_entropy_J_per_K_mol_atoms": {"50 K": 1.9, "100 K": 6.6, "200 K": 15.7, "298 K": 23.0, "600 K": 38.4, "1000 K": 50.6}, "isochoric_heat_capacity_J_per_K_mol_atoms": {"50 K": 4.2, "100 K": 9.7, "200 K": 16.5, "298 K": 19.9, "600 K": 23.4, "1000 K": 24.4}, "isochoric_specific_heat_at_298_K_J_per_g_K": 0.305, "mean_on_site_force_constant_N_per_m": {"Ba": 98, "Rh": 499, "Ta": 496, "O": 200}, "rms_displacement_along_one_axis_at_298_K_Å": {"Ba": 0.081, "Rh": 0.052, "Ta": 0.052, "O": 0.082}, "rms_displacement_along_one_axis_at_0_K_Å": {"Ba": 0.036, "Rh": 0.029, "Ta": 0.026, "O": 0.057}, "rms_displacement_by_axis_at_298_K_Å": {"Ba": {"c": 0.086, "perpendicular to c": 0.078}, "Rh": {"c": 0.05, "perpendicular to c": 0.053}, "Ta": {"c": 0.052, "perpendicular to c": 0.053}, "O": {"c": 0.083, "perpendicular to c": 0.082}}}, "structure": {"cell": {"a": 5.759, "c": 19.156}, "sites": [["Ba", "2a", 0, 0, 0], ["Ba", "2c", "1/3", "2/3", 0.25], ["Ba", "4f", "1/3", "2/3", 0.6399], ["Rh", "4e", 0, 0, 0.1795], ["Ta", "4f", "1/3", "2/3", 0.0627], ["O", "6g", 0.5, 0, 0], ["O", "6h", 0.8487, 0.6974, 0.25], ["O", "12k", 0.1716, 0.3432, 0.1186]], "relaxed_in": "r²SCAN", "starting_structure": "a guess, made by putting other elements into another crystal's structure, and relaxing or resizing it with learned potentials"}, "ground_state": {"method": "r²SCAN", "program": "dft", "energy_above_hull_meV_per_atom": 0, "magnetic_order": "none"}, "notes_on_the_results": {"notes": ["The optical frequencies at Γ are without the shift of the longitudinal modes, which takes none above the highest.", "The zone's boundary is listed only where a wave doubles the cell. The softest mode there has 43% of its kinetic energy on Ba, 29% on Ta, 15% on O and 14% on Rh, and moves the atoms mostly perpendicular to c."]}, "run_times": {"this_property": ["r²SCAN single point, 67 runs: from 19 s (40 atoms, 72 k-points) to 1.9 min (80 atoms, 36 k-points) on 16 vCPUs (AMD EPYC), summing to 79 min.", "r²SCAN DFPT permittivity and Born charges with their ground state (40 atoms, 50 k-points, further k-points of its own for the field's response): 33 s on 16 vCPUs (AMD EPYC).", "phonopy, phonon spectrum and thermal properties from given force constants (40 atoms): 19 s on 4 vCPUs (Intel Xeon).", "phonopy, phonon density of states from given force constants (40 atoms): 3 s on 4 vCPUs (Intel Xeon).", "phonopy, phonon dispersion from given force constants (40 atoms): 2 s on 4 vCPUs (Intel Xeon).", "Together these used 21 vCPU-hours."]}}